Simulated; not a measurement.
{"material": "I4/mmm SrO₂(001) on F-43m CuCl(100)", "family": "junctions of semiconductors and insulators", "design": {"substrate": "CuCl", "film": "SrO2", "fit": 1}, "method": "One abrupt interface between two stoichiometric slabs in vacuum, at 0 K, with the film strained to the substrate. Indices are on the axes of each space group's standard setting. Each crystal was relaxed beforehand in r²SCAN+rVV10 in VASP. The learned potential PET-MAD ranked its faces and endings, and with D3 chose the arrangement, and but for magnetic metals and some other magnets set the film's thinning and inner displacements and each slab's far face, which DFT holds as they are. r²SCAN+rVV10 in our DFT code (PAW, 480 eV, dipole correction) relaxed up to 6 Å on each side of the interface, and the same atoms of each slab alone, for up to three pairs of endings. The values are those of the pair with the highest work of separation less the cost of its two cuts, which is the potential's less what the bare slabs gain in DFT. Band edges are those of the unstrained bulk crystals in HSE06, plus any spin–orbit shift from r²SCAN in VASP, lined up by the atoms' potentials in each slab's middle, and followed to the interface along any field there.", "check_against_measurements": {"summary": "The valence offsets were compared with published measurements on 103 pairs, whatever face was measured, and the conduction offsets on 40, many of them derived from measured gaps. They were 0.91 and 0.93 eV off (root mean square). Half of the valence offsets were within 0.38 eV, but 19 missed by over 1 eV, and the worst by 3.9 eV. Sorted afterwards, those with a face that is said to be made neutral by a partly filled plane, or with a warning of a field, did no better than predicting no change, and those with a gap of over 6 eV were about 1.2 eV off. The work and the dipole are unchecked. About a fifth of the library was added after this comparison: most of its magnets, ordered alloys and semimetals, every crystal of over 24 atoms, and those with Pr, Nd or a noble gas.", "properties": {"valence offset": {"bar": "missed, with a mean error in a change of 0.92 eV, against a bar of 0.35 and 1.76 for predicting no change", "least_change_taken_as_resolved": "0.95 eV"}, "conduction offset": {"bar": "missed, with a mean error in a change of 0.70 eV, against a bar of 0.35 and 1.42 for predicting no change", "least_change_taken_as_resolved": "0.95 eV"}}}, "known_limit": "Our DFT code often warns that a k-mesh, which is shifted off Γ, lacks the crystal's symmetry. For 107 bulk crystals with that warning, the HSE06 gaps were within 0.1 eV of VASP's. Its effect on the slabs is untested.", "warnings": ["Nothing tests how far the two crystals would react in time, or whether this interface could be grown. Other faces, endings or oxygen contents can give very different values."], "caution": "Some of these results are doubtful; see the notes after them.", "substrate": {"formula": "CuCl", "space_group": "F-43m", "lattice_lengths_A": [5.329, 5.329, 5.329], "face": "(100)", "cells_in_the_ending": 2, "outer_planes_before_relaxing": "Cu, Cl₂ at 1.3 Å, Cu₂ at 2.7 Å", "on_the_relaxed_bare_face": "each element's outermost atom lies at a depth of 0.0 Å for Cl and 0.1 Å for Cu", "hse06_gap_eV": 2.36, "r2scan_rvv10_gap_without_spin_orbit_coupling_eV": 0.94, "spin_orbit_coupling_included": true, "bare_ionisation_energy_eV": 5.81, "bare_electron_affinity_eV": 3.45}, "film": {"formula": "SrO2", "space_group": "I4/mmm", "lattice_lengths_A": [3.532, 3.532, 6.64], "face": "(001)", "cells_in_the_ending": 1, "outer_planes_before_relaxing": "O, Sr at 0.7 Å, O at 1.5 Å", "on_the_relaxed_bare_face": "each element's outermost atom lies at a depth of 0.0 Å for O and 0.8 Å for Sr", "note": "The lattice lengths are the unstrained crystal's, and the bare levels the strained film's.", "hse06_gap_eV": 4.7, "r2scan_rvv10_gap_without_spin_orbit_coupling_eV": 3.46, "spin_orbit_coupling_included": true, "bare_ionisation_energy_eV": 5.84, "bare_electron_affinity_eV": 1.13}, "fit": "5 cells of SrO₂(001) on 4 of CuCl(100), with [2-10] along [01-1], in 56.8 Å² and 162 atoms; the film is strained by −4.6% and −4.6% in the plane and +3.0% along its normal", "values": {"valence_offset_eV": -0.55, "conduction_offset_eV": 1.79, "work_of_separation_J_per_m2": 0.38, "shortest_distance_across_A": 2.33, "interface_dipole_eV": -0.52, "alignment": "straddling (type I), with the lower conduction edge in CuCl and the higher valence edge in CuCl"}, "standard_errors": {}, "definitions": {"valence_offset_eV": "The film's valence edge less the substrate's.", "conduction_offset_eV": "The film's conduction edge less the substrate's.", "work_of_separation_J_per_m2": "The energy to part the interface into two relaxed slabs, with the film still strained.", "shortest_distance_across_A": "The shortest distance between an atom of the substrate and one of the film.", "interface_dipole_eV": "How far joining raises the film's levels against the substrate's, from where a common vacuum level puts them."}, "search": ["the learned potential PET-MAD, with D3's dispersion, relaxed 32 placings of 2 pairs of endings, and has a work of separation of 0.40 J/m² for this one", "CuCl(100) is made neutral by a partly filled outer plane, and ends, before relaxing and in 2 cells of its face, in Cu, Cl₂ at 1.3 Å, Cu₂ at 2.7 Å", "SrO₂ ends, before relaxing and in one cell of its face, in O, Sr at 0.7 Å, O at 1.5 Å"], "other_endings": ["in the same DFT with CuCl ending in Cl, Cu₂ at 1.3 Å, Cl₂ at 2.7 Å, which ranks 0.36 J/m² behind: valence offset +0.66 eV, conduction offset +3.00 eV, dipole +0.02 eV and work of separation 0.18 J/m², with a bare ionisation energy of 6.48 eV for CuCl and O–Cl nearest across (its joined cell's furthest atom, of Cu, moved 1.03 Å; less sure, for a slab that may have changed form)"], "bonding": "shortest distance across 2.33 Å (O–Cu, the film's atom first); contacts within 1.17 times their covalent radii and 0.7 Å of both atoms' shortest: Sr–Cl 3.5 per nm² at 3.23–3.25 Å", "structure": {"cell_A": [[0.0, 7.537, 0.0], [-7.537, 0.0, 0.0], [0.0, 0.0, 56.0]], "symbols": "Cu Cl Cl Cu Cu Cl Cl Cu Cu Cl Cl Cu Cu Cl Cl Cu Cu Cl Cl Cu Cu Cl Cl Cu Cu Cl Cl Cu Cu Cl Cl Cu Cu Cl Cl Cu Cu Cl Cl Cu Cu Cl Cl Cu Cu Cl Cl Cu Cu Cl Cl Cu Cu Cl Cl Cu Cu Cl Cl Cu Cu Cl Cl Cu Cu Cl Cl Cu Cu Cl Cl Cu O Sr O O Sr O O Sr O O Sr O O Sr O O Sr O O Sr O O Sr O O Sr O O Sr O O Sr O O Sr O O Sr O O Sr O O Sr O O Sr O O Sr O O Sr O O Sr O O Sr O O Sr O O Sr O O Sr O O Sr O O Sr O O Sr O O Sr O O Sr O O Sr O O Sr O", "substrate_atoms": 72, "positions_from_the_learned_potential_A": [[-1.69, 5.67, 6.89], [-0.04, 1.9, 6.92], [-7.11, 5.66, 6.68], [-0.17, 7.37, 8.09], [-0.21, 3.97, 8.1], [-5.71, 3.79, 9.53], [-1.95, 3.75, 9.55], [-5.64, 1.9, 10.83], [-1.87, 1.87, 10.87], [-0.0, 1.88, 12.19], [0.0, 5.65, 12.19], [-3.77, 3.77, 13.52], [0.0, 3.77, 13.52], [-5.65, 3.77, 14.85], [-1.88, 3.77, 14.85], [-1.88, 5.65, 16.18], [-1.88, 1.88, 16.18], [0.0, 1.88, 17.52], [-7.54, 5.65, 17.52], [-0.0, 0.0, 18.85], [0.0, 3.77, 18.85], [-5.65, 3.77, 20.18], [-1.88, 3.77, 20.18], [-1.88, 5.65, 21.51], [-1.88, 1.88, 21.51], [0.0, 1.88, 22.84], [0.0, 5.65, 22.84], [-7.42, 7.53, 24.15], [-7.53, 3.77, 24.25], [-5.65, 3.99, 25.53], [-1.93, 3.53, 25.44], [-6.08, 2.37, 27.02], [-5.16, 6.11, 27.0], [-0.43, 1.83, 28.09], [-7.26, 6.02, 28.09], [-0.12, 3.92, 28.5], [-5.46, 1.9, 6.89], [-3.81, 5.67, 6.92], [-3.35, 1.89, 6.68], [-3.94, 3.61, 8.09], [-3.98, 0.2, 8.1], [-1.94, 0.02, 9.53], [-5.72, 7.52, 9.55], [-1.87, 5.67, 10.83], [-5.64, 5.64, 10.87], [-3.77, 5.65, 12.19], [-3.77, 1.88, 12.19], [0.0, 0.0, 13.52], [-3.77, 0.0, 13.52], [-1.88, 0.0, 14.85], [-5.65, 7.54, 14.85], [-5.65, 1.88, 16.18], [-5.65, 5.65, 16.18], [-3.77, 5.65, 17.52], [-3.77, 1.88, 17.52], [-3.77, 3.77, 18.85], [-3.77, 0.0, 18.85], [-1.88, 0.0, 20.18], [-5.65, 0.0, 20.18], [-5.65, 1.88, 21.51], [-5.65, 5.65, 21.51], [-3.77, 5.65, 22.84], [-3.77, 1.88, 22.84], [-3.83, 3.77, 24.17], [-3.76, 0.03, 24.27], [-1.81, 7.26, 25.42], [-5.64, 0.21, 25.52], [-1.46, 5.28, 26.8], [-2.4, 1.43, 26.72], [-3.43, 5.29, 28.16], [-4.07, 1.92, 28.11], [-3.53, 7.41, 28.61], [-4.54, 0.74, 49.32], [-6.8, 1.5, 48.53], [-4.54, 0.74, 47.81], [-6.81, 1.51, 45.88], [-1.53, 2.26, 45.12], [-6.8, 1.5, 44.38], [-1.53, 2.26, 42.47], [-6.8, 1.51, 41.71], [-1.53, 2.26, 40.96], [-6.8, 1.5, 39.05], [-1.53, 2.26, 38.29], [-6.8, 1.5, 37.54], [-1.53, 2.26, 35.63], [-6.81, 1.5, 34.88], [-1.53, 2.25, 34.12], [-6.83, 1.47, 32.25], [-1.52, 2.24, 31.44], [-6.77, 1.54, 30.74], [-1.52, 2.25, 49.32], [-3.78, 3.0, 48.53], [-1.52, 2.25, 47.81], [-3.79, 3.01, 45.88], [-6.05, 3.77, 45.12], [-3.79, 3.01, 44.38], [-6.05, 3.77, 42.47], [-3.79, 3.01, 41.71], [-6.05, 3.77, 40.96], [-3.79, 3.01, 39.05], [-6.05, 3.77, 38.29], [-3.79, 3.01, 37.54], [-6.05, 3.77, 35.63], [-3.78, 3.02, 34.89], [-6.06, 3.77, 34.13], [-3.74, 3.04, 32.28], [-6.02, 3.76, 31.59], [-3.8, 2.98, 30.77], [-3.03, 5.26, 49.32], [-5.29, 6.02, 48.53], [-3.03, 5.27, 47.81], [-5.3, 6.03, 45.88], [-0.02, 6.78, 45.12], [-5.29, 6.03, 44.38], [-0.02, 6.78, 42.47], [-5.29, 6.03, 41.71], [-0.02, 6.78, 40.96], [-5.3, 6.03, 39.05], [-0.02, 6.78, 38.29], [-5.29, 6.03, 37.54], [-0.02, 6.78, 35.63], [-5.3, 6.03, 34.88], [-0.03, 6.77, 34.12], [-5.31, 6.04, 32.2], [-0.01, 6.78, 31.29], [-5.27, 6.03, 30.69], [-0.02, 6.77, 49.32], [-2.28, 7.53, 48.53], [-0.01, 6.77, 47.81], [-2.28, 7.54, 45.88], [-4.55, 0.75, 45.12], [-2.28, 7.53, 44.38], [-4.54, 0.75, 42.47], [-2.28, 7.53, 41.71], [-4.54, 0.75, 40.96], [-2.28, 7.53, 39.05], [-4.54, 0.75, 38.29], [-2.28, 7.53, 37.54], [-4.54, 0.75, 35.63], [-2.27, 7.53, 34.92], [-4.53, 0.75, 34.13], [-2.29, 7.5, 32.01], [-4.56, 0.77, 31.61], [-2.29, 0.01, 30.47], [-6.05, 3.76, 49.32], [-0.77, 4.51, 48.53], [-6.04, 3.76, 47.81], [-0.78, 4.52, 45.88], [-3.04, 5.27, 45.12], [-0.77, 4.52, 44.38], [-3.03, 5.27, 42.47], [-0.77, 4.52, 41.71], [-3.03, 5.27, 40.96], [-0.77, 4.52, 39.05], [-3.03, 5.27, 38.29], [-0.77, 4.52, 37.54], [-3.03, 5.27, 35.63], [-0.78, 4.52, 34.89], [-3.03, 5.29, 34.12], [-0.76, 4.5, 32.09], [-3.04, 5.25, 31.4], [-0.78, 4.5, 30.55]], "relaxed_positions_A": [[-1.69, 5.67, 6.89], [-0.04, 1.9, 6.92], [-7.11, 5.66, 6.68], [-0.17, 7.37, 8.09], [-0.21, 3.97, 8.1], [-5.71, 3.79, 9.53], [-1.95, 3.75, 9.55], [-5.64, 1.9, 10.83], [-1.87, 1.87, 10.87], [0.0, 1.88, 12.19], [0.0, 5.65, 12.19], [-3.77, 3.77, 13.52], [0.0, 3.77, 13.52], [-5.65, 3.77, 14.85], [-1.88, 3.77, 14.85], [-1.88, 5.65, 16.18], [-1.88, 1.88, 16.18], [0.0, 1.88, 17.52], [-7.54, 5.65, 17.52], [0.0, 0.0, 18.85], [0.0, 3.77, 18.85], [-5.65, 3.77, 20.18], [-1.88, 3.77, 20.18], [-1.88, 5.65, 21.51], [-1.88, 1.88, 21.51], [0.0, 1.88, 22.84], [0.0, 5.65, 22.84], [-7.44, 7.53, 24.15], [-7.53, 3.77, 24.23], [-5.65, 3.99, 25.54], [-1.93, 3.55, 25.46], [-6.11, 2.27, 26.97], [-5.2, 5.98, 26.94], [-0.45, 1.79, 28.13], [-7.27, 6.01, 28.12], [-0.13, 3.9, 28.39], [-5.46, 1.9, 6.89], [-3.81, 5.67, 6.92], [-3.35, 1.89, 6.68], [-3.94, 3.61, 8.09], [-3.98, 0.2, 8.1], [-1.94, 0.02, 9.53], [-5.72, 7.52, 9.55], [-1.87, 5.67, 10.83], [-5.64, 5.64, 10.87], [-3.77, 5.65, 12.19], [-3.77, 1.88, 12.19], [0.0, 0.0, 13.52], [-3.77, 0.0, 13.52], [-1.88, 0.0, 14.85], [-5.65, 7.54, 14.85], [-5.65, 1.88, 16.18], [-5.65, 5.65, 16.18], [-3.77, 5.65, 17.52], [-3.77, 1.88, 17.52], [-3.77, 3.77, 18.85], [-3.77, 0.0, 18.85], [-1.88, 0.0, 20.18], [-5.65, 0.0, 20.18], [-5.65, 1.88, 21.51], [-5.65, 5.65, 21.51], [-3.77, 5.65, 22.84], [-3.77, 1.88, 22.84], [-3.83, 3.77, 24.17], [-3.81, 0.01, 24.23], [-1.85, 7.3, 25.42], [-5.66, 0.22, 25.55], [-1.49, 5.36, 26.79], [-2.39, 1.52, 26.73], [-3.44, 5.26, 28.19], [-4.1, 1.94, 28.16], [-3.59, 7.4, 28.37], [-4.51, 0.74, 49.29], [-6.77, 1.49, 48.5], [-4.51, 0.74, 47.78], [-6.78, 1.5, 45.85], [-1.51, 2.25, 45.09], [-6.78, 1.5, 44.35], [-1.5, 2.25, 42.44], [-6.78, 1.5, 41.68], [-1.5, 2.25, 40.93], [-6.78, 1.5, 39.02], [-1.5, 2.25, 38.26], [-6.78, 1.5, 37.51], [-1.5, 2.25, 35.6], [-6.78, 1.49, 34.84], [-1.5, 2.25, 34.1], [-6.79, 1.46, 32.24], [-1.49, 2.24, 31.43], [-6.74, 1.54, 30.74], [-1.5, 2.24, 49.29], [-3.76, 3.0, 48.5], [-1.5, 2.25, 47.78], [-3.77, 3.01, 45.85], [-6.03, 3.76, 45.09], [-3.76, 3.01, 44.35], [-6.02, 3.76, 42.44], [-3.76, 3.01, 41.68], [-6.02, 3.76, 40.93], [-3.76, 3.01, 39.02], [-6.02, 3.76, 38.26], [-3.76, 3.01, 37.51], [-6.02, 3.76, 35.6], [-3.76, 3.01, 34.85], [-6.03, 3.76, 34.11], [-3.72, 3.04, 32.27], [-6.0, 3.76, 31.59], [-3.77, 2.99, 30.77], [-3.01, 5.26, 49.29], [-5.27, 6.01, 48.5], [-3.01, 5.26, 47.78], [-5.27, 6.02, 45.85], [0.0, 6.78, 45.09], [-5.27, 6.02, 44.35], [0.0, 6.78, 42.44], [-5.27, 6.02, 41.68], [0.0, 6.78, 40.93], [-5.27, 6.02, 39.02], [0.01, 6.78, 38.26], [-5.27, 6.02, 37.51], [0.0, 6.78, 35.6], [-5.27, 6.02, 34.84], [-0.0, 6.77, 34.1], [-5.29, 6.04, 32.19], [0.01, 6.78, 31.27], [-5.25, 6.03, 30.68], [0.01, 6.77, 49.29], [-2.25, 7.52, 48.5], [0.01, 6.77, 47.78], [-2.26, 7.53, 45.85], [-4.52, 0.75, 45.09], [-2.26, 7.53, 44.35], [-4.52, 0.75, 42.44], [-2.26, 7.53, 41.68], [-4.52, 0.75, 40.93], [-2.26, 7.53, 39.02], [-4.52, 0.75, 38.26], [-2.26, 7.53, 37.51], [-4.52, 0.75, 35.6], [-2.25, 7.53, 34.87], [-4.5, 0.75, 34.11], [-2.23, 7.5, 32.07], [-4.52, 0.76, 31.58], [-2.3, 0.0, 30.54], [-6.02, 3.75, 49.29], [-0.74, 4.51, 48.5], [-6.02, 3.75, 47.78], [-0.75, 4.52, 45.85], [-3.01, 5.27, 45.09], [-0.75, 4.51, 44.35], [-3.01, 5.27, 42.44], [-0.75, 4.51, 41.68], [-3.01, 5.27, 40.93], [-0.75, 4.51, 39.02], [-3.01, 5.27, 38.26], [-0.75, 4.51, 37.51], [-3.01, 5.27, 35.6], [-0.75, 4.52, 34.85], [-3.01, 5.28, 34.1], [-0.75, 4.51, 32.1], [-3.01, 5.26, 31.39], [-0.72, 4.48, 30.57]], "largest_force_eV_per_A": 0.046}, "notes_on_the_results": {"warnings": ["CuCl's bare levels, and so the dipole, are those of its partly filled plane, and may be far from a real surface's. So may the line-up, where the crystals hardly bond.", "In the slab of SrO₂, the elements' potentials have shifted from the bulk's by amounts that differ by 0.63 eV, and their mean places its edges.", "Alone, the slab of CuCl has rearranged, moving an atom of Cu by 1.4 Å, much as in the joined cell. Its bare levels are that slab's, and the work is measured against it."]}, "run_times": ["structure search with the learned potential PET-MAD and D3 (162 atoms): 244 s on 16 vCPUs (Intel Xeon).", "r²SCAN+rVV10 potentials and edges of a bulk crystal in our DFT code, 2 runs (2 to 3 atoms): 4 to 7 s each on 16 vCPUs (AMD EPYC, Intel Xeon).", "HSE06 band edges of a bulk crystal in our DFT code, 2 runs (2 to 3 atoms): 5 to 8 s each on 16 vCPUs (AMD EPYC, Intel Xeon).", "r²SCAN+rVV10 relaxation of a slab in our DFT code, 5 runs (72 to 162 atoms): 66 to 654 s each on 16 vCPUs (Intel Xeon).", "r²SCAN+rVV10 single point of a slab in our DFT code, 5 runs (72 to 162 atoms): 64 to 562 s each on 16 vCPUs (AMD EPYC, Intel Xeon)."]}